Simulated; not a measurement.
{"formula": "FrAuI2Cl", "space_group": "I4/mmm", "property": "Bader charges", "method": {"name": "r²SCAN+rVV10, with Bader's analysis of the density", "program": "our DFT code", "known_error": "In our tests on over 100 crystals, our DFT code's and VASP's mean charges of an element differed by 0.01 e in the median, and by about 0.3 e at most, in perchlorates, where our DFT code's match a calculation with all the electrons."}, "notes": ["Sites are numbered by element in the order of the structure's list, and are given only where an element's atoms differ by 0.05 e or more.", "A Bader charge is not an oxidation state: in a salt it's usually smaller, and in an alloy it also counts how the atoms share the space.", "Our own script averages the atoms' charges, and gives any maximum of the density on a bond between two like atoms of a non-metal or metalloid to those atoms.", "The values leave out spin–orbit coupling.", "The remaining notes are on the crystal's structure and ground state.", "Nearly all the compounds of Fr from which the hull is built are copies of like elements' compounds, so a missing competing phase is likelier than usual."], "caution": "The crystal's structure or ground state is in some doubt; see the notes after the results.", "structure": {"cell": {"a": 8.173, "c": 11.242}, "sites": [["Fr", "4d", 0, 0.5, 0.25], ["Au", "2a", 0, 0, 0], ["Au", "2b", 0, 0, 0.5], ["I", "8h", 0.2315, 0.2315, 0], ["Cl", "4e", 0, 0, 0.2935]], "relaxed_in": "r²SCAN+rVV10", "starting_structure": "a guess, made by putting other elements into another crystal's structure, with its cell estimated from like compounds, by learned potentials and a fit to DFT's volumes"}, "values": {"mean_charges_e": {"Fr": 0.85, "Au": 0.23, "I": -0.27, "Cl": -0.55}, "charges_of_unlike_sites_e": {"Au1": 0.13, "Au2": 0.33}, "mean_basin_volumes_Å3": {"Fr": 44.6, "Au": 22.7, "I": 43.7, "Cl": 33.1}}, "ground_state": {"method": "r²SCAN+rVV10", "program": "our DFT code", "energy_above_hull_meV_per_atom": 7, "magnetic_order": "none"}, "notes_on_the_results": {"notes": ["The remaining notes are on the crystal's structure and ground state.", "In our tests on compounds of Rh, Ir, Pd, Pt or Au with oxygen or a halogen, so narrow a gap in r²SCAN+rVV10 was typically 45 to 65% narrower than HSE06's, which may itself be too wide."]}, "run_times": {"this_property": ["Our DFT code, r²SCAN+rVV10 single point with Bader charges (10 atoms, 5×5×5 k-mesh): 81 s on 4 vCPUs (Intel Xeon)."]}}